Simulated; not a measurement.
{"formula": "Mg3Ni2Si3", "space_group": "Cmcm", "property": "orbital make-up of the electronic states", "method": {"name": "r²SCAN, with Löwdin's projections of the states", "program": "our DFT code", "known_error": "In our tests on 61 crystals, our DFT code and VASP agreed within 0.05 eV on a centre and 1 point on a share nine times in ten, but another choice of orbitals often changes a share by 10 to 60% of itself, and typically moves a centre by 0.1 eV, or by 0.3 for an early metal's d and 0.7 for a metal's p."}, "notes": ["Our DFT code projects the states on free atoms' orbitals, made orthogonal by Löwdin's method, and our own script averages over energy, so counts and shares are approximate.", "A shell's centre is the mean energy of the middle 80% of its filled states, over all its element's atoms, and its marks are the means around their 10% and 90% points. Its count includes its share of the bonds, so a formally empty shell has one too.", "Energies are from the Fermi level, and states are counted down to −12 eV, or −17 for Si 3p. A shell may have gaps between its marks, so its centre is a mean and needn't be a level. Weight in a distant band can pull a mark far out, and the centre too.", "Densities of states are of both spins, and are converged to about 5%, except beside narrow peaks and in dips. Those at the Fermi level are averaged over about 0.1 eV, so beside a steep edge they take in its tail.", "The rest of the states lies in shells that aren't named, such as most elements' outer s, or in no orbital, as between the atoms. Most metals' empty p shells aren't projected on, so their neighbours' counts and shares take in part of that weight."], "values": {"filled_shells": {"Ni 3d": {"electrons_per_atom": 9.0, "centre_eV": -2.57, "lower_mark_eV": -4.0, "upper_mark_eV": -1.3}, "Si 3p": {"electrons_per_atom": 3.6, "centre_eV": -3.55, "lower_mark_eV": -6.7, "upper_mark_eV": -0.8}}, "states_at_the_fermi_level_per_eV_per_atom": 0.34, "mean_states_per_eV_per_atom_in_ranges_from_the_fermi_level": {"−1.5 to 0 eV": 0.45, "−0.3 to 0 eV": 0.34, "0 to 0.3 eV": 0.32, "0 to 1.5 eV": 0.26}, "shares_at_the_fermi_level_percent": {"Si 3p": 49, "Ni 3d": 28, "the rest": 24}, "states_at_the_fermi_level_per_eV_per_atom_of_its_element": {"Ni 3d": 0.37, "Si 3p": 0.44}}, "structure": {"cell": {"a": 3.969, "b": 9.447, "c": 12.873}, "sites": [["Mg", "4c", 0, 0.1312, 0.25], ["Mg", "8f", 0, 0.4208, 0.1158], ["Ni", "8f", 0, 0.2893, 0.5953], ["Si", "4c", 0, 0.835, 0.25], ["Si", "8f", 0, 0.1205, 0.0362]], "relaxed_in": "r²SCAN", "starting_structure": "a guess, made by putting other elements into a known structure and scaling its cell"}, "ground_state": {"method": "r²SCAN", "program": "our DFT code", "energy_above_hull_meV_per_atom": 18, "magnetic_order": "none"}, "notes_on_the_results": {"notes": ["Within 1.5 eV of the Fermi level the density of states, per eV and atom and averaged over about 0.1 eV, is highest (0.66) at the lower end of that range. Within 1.5 eV of the Fermi level it is lowest (0.18) at +1.40 eV."]}, "run_times": {"this_property": ["Our DFT code, r²SCAN single point with density of states (16 atoms, 300 k-points, 1,620-point k-mesh for the density of states): 41 s on 16 vCPUs (AMD EPYC)."]}}